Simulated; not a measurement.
{"property": "binding of a point defect to a dislocation", "host": "Ta", "host_structure": "bcc", "dislocation": "1/2⟨111⟩ edge dislocation", "burgers_vector": "1/2⟨111⟩, 2.84 Å long", "line": "⟨112⟩", "glide_plane": "{110}", "defect": "Ti in place of Ta", "series": ["Substitutes for Ta, and its vacancy, at the 1/2⟨111⟩ edge dislocation in Ta, by defect", "Ti in place of Ta at the dislocations of Ta, by dislocation", "Substitutional Ti at the 1/2⟨111⟩ edge dislocation in bcc elements, by host"], "definition": "The defect's energy in the perfect crystal less that at its best place found at the core, each over the same cell without it, so that a positive value means attraction. The defect is defined by the atoms added and removed, and may take any shape.", "cell": "A periodic cell of 414 atoms, 8.0 Å long along the line, has two straight dislocations of opposite sign. Each lies 20 Å from the nearest other, and the cell was strained to cancel its mean normal stresses across the line, which leaves shear stresses of up to 0.3 GPa. One dislocation takes the defect.", "method": "Plane-wave PAW DFT in our DFT code, at 0 K, with no vibrations or spin–orbit coupling. Every run has a cutoff of 330 eV (the middle of its fade, and below the program's default for many elements), with our DFT code's larger frozen core for Ta, and Gaussian smearing of 0.25 eV. PBEsol relaxed the structures, at its own lattice. The values in r²SCAN and RPBE are single points on those, scaled to each one's own volume. Each supercell's energy follows our DFT code's search for lower electronic states, magnetic ones included. The reference is a perfect supercell of 216 atoms with the same length along the line. Forces are under 0.02 eV/Å, with the atoms over 11 Å across the line from the defect held, on a 1×1×2 k-mesh that is shifted by a quarter step. Half-shifted meshes of 2×2×8 and 3×3×8 in the two cells, run from the same moments with no new search, change PBEsol's binding by -0.02 eV, which is added to each method's value. They also decide between places within 0.08 eV.", "search": "At the core the learned potential PET-MAD made 47 relaxations, from unlike sites and from random leaps. DFT relaxed 6 structures: the lowest of those and some sites picked for their strain or bonding. The perfect crystal was searched likewise, with 1 in DFT.", "known_errors": "This kind of calculation narrowly missed its check against measurements. r²SCAN gave 9 of 13 bindings within a factor of 1.5 (median error 18%), while H in Al, N in Fe, O in Ta and Ag in Al were 36 to 70% too weak. Differences between like cases had 13 of 16 signs right, but a median error of 53%, where 50% was allowed. That covers only the hosts Al, Fe, Ni, Cu, Ag, Ta and W. In a test with embedded-atom potentials, this cell bound a vacancy 8% more strongly in W and 2% more strongly in Fe than a cell over twice as wide. In 5 DFT repeats, a line at least half as long again changed the binding by 0.015 eV (3%) on average. In 11 random cases, a search twice as wide and from another seed changed none by over 0.03 eV (3%). On nine bindings in Al, Cu, Mo and W, eight of them in smaller cells, r²SCAN in VASP differed by 0.012 eV (2%) on average, and by at most 0.035 eV (9%). On 27 in Al, Nb and Ta it differed by 0.029 eV (4%) on average, and most for Fe, whose moments differed too: by 0.12 eV (14%) in Ta, and by 0.23 eV in Nb, where our DFT code found no binding. In 58 tests of r²SCAN, PBEsol and RPBE on small cells, these settings gave forces within 0.5% of those at 600 eV with the default cores.", "binding_energy_eV": {"PBEsol": 0.35, "r²SCAN": 0.31, "RPBE": 0.28}, "agreement": "All find attraction. They span 0.07 eV, or 22% of their mean size.", "by_place": {"about": "PBEsol's binding at each unlike place that it relaxed, on the relaxations' mesh, plus the finer meshes' change of the best place's binding. So the other rows can be 0.1 eV off.", "columns": ["x from the core's middle (Å)", "y", "the clean site's volume (% over the crystal's)", "nearest atoms", "binding (eV)"], "rows": [[0.8, -0.7, -3.2, "10 Ta at 2.52–3.13 Å", 0.35], [0.0, -0.7, -2.7, "10 Ta at 2.54–3.04 Å", 0.35], [-1.8, -0.7, -3.3, "9 Ta at 2.53–3.00 Å", 0.33], [0.5, 1.8, 11.5, "13 Ta at 2.80–3.39 Å", 0.15], [0.0, -3.1, -3.8, "12 Ta at 2.68–3.21 Å", 0.11], [-14.5, 0.0, -0.3, "14 Ta at 2.82–3.27 Å", 0.0, "between the dislocations"]]}, "structures_in_PBEsol": {"about": "Of the main states. Atoms are given in Å from the guest, with z along the line, and at the core y normal to {110}. The crystal's nearest neighbours are 2.84 Å apart. A Löwdin charge depends on its basis, and suits only a comparison of the two places.", "clean_core": {"atoms_unlike_the_crystal's_by_common_neighbour_analysis_in_8.04_ang_of_line": {"other": 13}}, "at_the_core": {"ang_from_the_core's_middle": 1.1, "side": "the extra half-plane's (compressed)", "clean_site's_Voronoi_volume_percent_over_the_crystal's": -3.2, "nearest_atoms": "10 Ta at 2.52–3.13 Å", "ang_off_its_site": 0.02, "host_atoms_that_moved_over_0.3_bonds": 0, "Lowdin_charge_e": 0.32, "moment_added_to_the_cell_muB": 0.0, "atoms": ["Ti 0.00 0.00 0.00", "Ta -2.51 0.04 -0.29", "Ta 2.55 0.17 0.04", "Ta -0.85 -2.40 1.22", "Ta -0.27 2.44 -1.42", "Ta 0.76 2.44 1.28", "Ta 0.87 0.03 2.74", "Ta 0.94 -2.35 -1.40", "Ta -0.84 0.02 -2.79", "Ta -1.68 0.01 2.44", "Ta 1.73 0.08 -2.61", "Ta 1.84 -2.30 1.28", "Ta -1.75 -2.39 -1.48", "Ta -2.50 2.47 1.17", "Ta 2.87 2.57 -1.40"]}, "in_the_perfect_crystal": {"nearest_atoms": "14 Ta at 2.84–3.27 Å", "ang_off_its_site": 0.0, "host_atoms_that_moved_over_0.3_bonds": 0, "Lowdin_charge_e": 0.39, "moment_added_to_the_cell_muB": 0.0, "atoms": ["Ti 0.00 0.00 0.00", "Ta 0.95 -2.32 -1.34", "Ta -0.95 2.32 1.34", "Ta -2.84 0.00 0.00", "Ta 2.84 0.00 0.00", "Ta -0.95 -2.32 1.34", "Ta 0.95 2.32 -1.34", "Ta -0.95 0.00 -2.68", "Ta 0.95 0.00 2.69", "Ta -1.89 -2.31 -1.33", "Ta 1.89 0.00 -2.67", "Ta -1.89 2.31 -1.33", "Ta -1.89 0.00 2.67", "Ta 1.89 -2.31 1.33", "Ta 1.89 2.31 1.33"]}}, "run_times": ["PBEsol relaxation of the host alone in the dipole's cell, with a search for lower electronic states, in our DFT code (414 atoms): 88 s on one H200.", "a search of a defect's sites and shapes, with the learned potential PET-MAD, 2 runs (216 to 414 atoms): 52 to 93 s each on 16 vCPUs (Intel Xeon).", "PBEsol relaxation of the defect in the dipole's cell, with a search for lower electronic states, in our DFT code, 6 runs (414 atoms): 85 to 95 s each on one H100.", "PBEsol single point of the host alone in the dipole's cell, on a finer mesh, in our DFT code (414 atoms): 34 s on one H100.", "PBEsol single point of the defect in the dipole's cell, on a finer mesh, in our DFT code, 3 runs (414 atoms): 33 to 34 s each on one H100.", "r²SCAN single point of the defect in the dipole's cell, with a search for lower electronic states, in our DFT code (414 atoms): 132 s on one H100.", "r²SCAN single point of the host alone in the dipole's cell, with a search for lower electronic states, in our DFT code (414 atoms): 118 s on one H100.", "RPBE single point of the defect in the dipole's cell, with a search for lower electronic states, in our DFT code (414 atoms): 72 s on one H100.", "RPBE single point of the host alone in the dipole's cell, with a search for lower electronic states, in our DFT code (414 atoms): 64 s on one H200.", "PBEsol relaxation of the host alone in the perfect supercell, with a search for lower electronic states, in our DFT code (216 atoms): 687 s on 16 vCPUs (AMD EPYC).", "PBEsol relaxation of the defect in the perfect supercell, with a search for lower electronic states, in our DFT code (216 atoms): 799 s on 16 vCPUs (AMD EPYC).", "PBEsol single point of the host alone in the perfect supercell, on a finer mesh, in our DFT code (216 atoms): 20 s on one H200.", "PBEsol single point of the defect in the perfect supercell, on a finer mesh, in our DFT code (216 atoms): 20 s on one H100.", "r²SCAN single point of the defect in the perfect supercell, with a search for lower electronic states, in our DFT code (216 atoms): 2,372 s on 16 vCPUs (AMD EPYC).", "r²SCAN single point of the host alone in the perfect supercell, with a search for lower electronic states, in our DFT code (216 atoms): 1,145 s on 16 vCPUs (AMD EPYC).", "RPBE single point of the defect in the perfect supercell, with a search for lower electronic states, in our DFT code (216 atoms): 846 s on 16 vCPUs (AMD EPYC).", "RPBE single point of the host alone in the perfect supercell, with a search for lower electronic states, in our DFT code (216 atoms): 814 s on 16 vCPUs (AMD EPYC)."]}